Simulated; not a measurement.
{"material": "Fddd TiGe₂(010) on Pnma SrCaSi(100)", "family": "metals on semiconductors and insulators", "design": {"substrate": "SrCaSi", "film": "TiGe2", "fit": 1}, "method": "One abrupt interface between two stoichiometric slabs in vacuum, at 0 K, with the film strained to the substrate. Indices are on the axes of each space group's standard setting. Each crystal was relaxed beforehand in r²SCAN+rVV10 in VASP. The learned potential PET-MAD ranked its faces and endings, and with D3 chose the arrangement, and but for magnetic metals and some other magnets set the film's thinning and inner displacements and each slab's far face, which DFT holds as they are. r²SCAN+rVV10 in our DFT code (PAW, 480 eV, dipole correction) relaxed up to 6 Å on each side of the interface, and the same atoms of each slab alone, for up to three pairs of endings. The values are those of the pair with the highest work of separation less the cost of its two cuts, which is the potential's less what the bare slabs gain in DFT. Band edges are those of the unstrained bulk crystals in HSE06, plus any spin–orbit shift from r²SCAN in VASP, lined up by the atoms' potentials in each slab's middle, and followed to the interface along any field there.", "check_against_measurements": {"summary": "The barriers were compared with published measurements on 249 pairs, whatever face was measured and with a pair's two barriers related by its measured gap, and were 0.45 eV off for electrons and 0.53 for holes (root mean square), with the largest misses on wide gaps. Their differences between two substrates under one metal beat predicting none, though for electrons only narrowly without the gaps of over 5 eV, but those between two metals on one substrate didn't: they were 0.44 eV off against 0.38, though 70% of those measured at 0.2 eV or more had the right sign. The works were compared with those of 62 pairs, mostly from liquid drops on ceramics or glass and then raised by 28% (the median by which the solid metals' calculated surface energies exceed their liquids' measured surface tensions), and were 0.76 J/m² too high on average, most of all on nitrides, SiC and diamond, and their differences were worse than predicting none (1.04 against 0.54 J/m²). The dipole is unchecked. Where two metals' barriers were calculated to differ by 0.65 eV or more, the measured difference was typically a third of that, so a ranking of metals is the calculation's, and may not hold in real contacts. The 25 electron barriers that were calculated at 0.6 eV or less, with 1.5 eV or more for holes, were 0.5 eV too low on average. About a fifth of the library was added after this comparison: most of its magnets, ordered alloys and semimetals, every crystal of over 24 atoms, and those with Pr, Nd or a noble gas. Eleven electron barriers with those metals, seven of them Cr's, were then 0.77 eV off, or 0.43 without Cr on BN, which was 2.2 eV too low. Three more were stopped unfinished.", "properties": {"electron barrier": {"bar": "missed, with an error in a change of substrate of 0.63 eV, against a bar of 0.40 and 1.31 for predicting no change", "least_change_taken_as_resolved": "0.65 eV"}, "hole barrier": {"bar": "missed, with an error in a change of substrate of 0.80 eV, against a bar of 0.40 and 1.71 for predicting no change", "least_change_taken_as_resolved": "0.8 eV"}}, "failed": {"a barrier's change between two metals on one substrate": "an error of 0.44 eV, against a bar of 0.40 and 0.38 for predicting no change", "work of separation": "an error in a change of 1.04 J/m², against a bar of 0.45 and 0.54 for predicting no change"}}, "known_limit": "Against measurements of liquid metals on crystals with a gap, this method's works of separation did worse than predicting no change. They are those of ideal, clean faces, and can be many times the measured ones, above all on diamond, SiC and nitrides.", "warnings": ["Nothing tests how far the two crystals would react in time, or whether this interface could be grown. Other faces, endings or oxygen contents can give very different values."], "caution": "Some of these results are doubtful; see the notes after them.", "substrate": {"formula": "SrCaSi", "space_group": "Pnma", "lattice_lengths_A": [8.066, 4.911, 9.105], "face": "(100)", "cells_in_the_ending": 1, "outer_planes_before_relaxing": "Sr, Ca at 1.0 Å, Si₂ at 1.8 Å, Ca at 2.7 Å", "on_the_relaxed_bare_face": "each element's outermost atom lies at a depth of 0.0 Å for Sr, 0.6 Å for Ca and 1.3 Å for Si", "hse06_gap_eV": 0.84, "r2scan_rvv10_gap_without_spin_orbit_coupling_eV": 0.67, "spin_orbit_coupling_included": true, "bare_ionisation_energy_eV": 2.45, "bare_electron_affinity_eV": 1.61}, "film": {"formula": "TiGe2", "space_group": "Fddd", "lattice_lengths_A": [5.016, 8.589, 8.74], "face": "(010)", "cells_in_the_ending": 1, "outer_planes_before_relaxing": "Ge, Ti at 0.7 Å, Ge at 1.4 Å, Ge at 2.1 Å", "on_the_relaxed_bare_face": "each element's outermost atom lies at a depth of 0.0 Å for Ge and 0.7 Å for Ti", "note": "The lattice lengths are the unstrained crystal's, and the bare levels the strained film's.", "bare_work_function_eV": 4.62}, "fit": "2 cells of TiGe₂(010) on 1 of SrCaSi(100), with [100] along [010], in 44.7 Å² and 72 atoms; the film is strained by +4.2% and −2.1% in the plane and −0.8% along its normal", "values": {"electron_barrier_eV": 0.07, "hole_barrier_eV": 0.78, "work_of_separation_J_per_m2": 1.52, "shortest_distance_across_A": 2.44, "interface_dipole_eV": 2.94}, "standard_errors": {"electron_barrier_eV": 0.2, "hole_barrier_eV": 0.2, "interface_dipole_eV": 0.2}, "definitions": {"electron_barrier_eV": "The substrate's conduction edge less the Fermi level.", "hole_barrier_eV": "The Fermi level less the substrate's valence edge.", "work_of_separation_J_per_m2": "The energy to part the interface into two relaxed slabs, with the film still strained.", "shortest_distance_across_A": "The shortest distance between an atom of the substrate and one of the film.", "interface_dipole_eV": "How far joining raises the film's levels against the substrate's, from where a common vacuum level puts them.", "standard_errors": "Rough allowances for tied endings, a field in a slab, charge in r²SCAN's bands or a semimetal's gap on the k-mesh. They aren't statistical, and leave out the method's own error."}, "search": ["the learned potential PET-MAD, with D3's dispersion, relaxed 32 placings, and has a work of separation of 1.62 J/m² for this one", "SrCaSi ends, before relaxing and in one cell of its face, in Sr, Ca at 1.0 Å, Si₂ at 1.8 Å, Ca at 2.7 Å", "TiGe₂ ends, before relaxing and in one cell of its face, in Ge, Ti at 0.7 Å, Ge at 1.4 Å, Ge at 2.1 Å"], "other_endings": [], "bonding": "shortest distance across 2.44 Å (Ge–Si, the film's atom first); contacts within 1.17 times their covalent radii and 0.7 Å of both atoms' shortest: Ge–Si 2.2 per nm² at 2.44 Å, Ge–Ca 8.9 per nm² at 2.85–3.12 Å, Ti–Si 2.2 per nm² at 3.04 Å, Ge–Sr 6.7 per nm² at 3.05–3.57 Å, Ti–Sr 6.7 per nm² at 3.16–3.69 Å, Ti–Ca 2.2 per nm² at 3.30 Å", "structure": {"cell_A": [[4.911, 0.0, 0.0], [0.0, 9.105, 0.0], [0.0, 0.0, 50.4]], "symbols": "Sr Ca Si Si Ca Sr Sr Ca Si Si Ca Sr Sr Ca Si Si Ca Sr Sr Ca Si Si Ca Sr Sr Ca Si Si Ca Sr Sr Ca Si Si Ca Sr Ge Ti Ge Ge Ti Ge Ge Ti Ge Ge Ti Ge Ge Ti Ge Ge Ti Ge Ge Ti Ge Ge Ti Ge Ge Ti Ge Ge Ti Ge Ge Ti Ge Ge Ti Ge", "substrate_atoms": 36, "positions_from_the_learned_potential_A": [[1.23, 7.4, 7.29], [1.22, 3.65, 7.92], [3.68, 5.57, 8.53], [1.23, 0.95, 9.11], [3.68, 8.55, 9.68], [3.68, 2.92, 10.64], [1.23, 6.2, 11.01], [1.23, 0.66, 12.09], [3.68, 8.14, 12.73], [1.23, 3.59, 13.0], [3.68, 5.23, 13.69], [3.68, 1.63, 14.71], [1.23, 7.47, 15.05], [1.23, 3.88, 16.07], [3.68, 5.52, 16.76], [1.23, 0.97, 17.03], [3.68, 8.43, 17.72], [3.68, 2.92, 18.74], [1.23, 6.19, 19.09], [1.23, 0.67, 20.11], [3.68, 8.14, 20.79], [1.23, 3.59, 21.07], [3.68, 5.23, 21.76], [3.68, 1.63, 22.77], [1.23, 7.47, 23.12], [1.23, 3.88, 24.14], [3.68, 5.52, 24.83], [1.23, 0.97, 25.1], [3.69, 8.43, 25.72], [3.67, 2.92, 26.74], [1.21, 6.16, 27.17], [1.22, 0.64, 28.14], [3.65, 8.11, 28.71], [1.12, 3.51, 29.14], [3.71, 5.28, 29.78], [3.61, 1.82, 30.46], [0.48, 3.66, 43.11], [1.69, 5.95, 42.41], [2.92, 3.68, 41.86], [4.14, 5.95, 41.33], [0.46, 3.67, 40.35], [1.69, 5.94, 39.66], [2.91, 3.67, 39.1], [4.14, 5.95, 38.33], [0.46, 3.67, 37.57], [1.68, 5.95, 36.92], [2.92, 3.67, 36.16], [4.12, 5.95, 35.46], [0.47, 3.7, 34.83], [1.67, 5.98, 34.09], [3.03, 3.64, 33.04], [4.11, 5.94, 32.77], [0.65, 3.75, 32.04], [1.43, 6.0, 31.38], [2.94, 8.21, 43.11], [4.14, 1.4, 42.41], [0.47, 8.23, 41.86], [1.69, 1.4, 41.33], [2.91, 8.23, 40.35], [4.15, 1.39, 39.66], [0.46, 8.22, 39.1], [1.68, 1.4, 38.33], [2.91, 8.23, 37.57], [4.14, 1.4, 36.92], [0.44, 8.23, 36.2], [1.69, 1.41, 35.39], [2.88, 8.24, 34.8], [4.14, 1.42, 34.09], [0.35, 8.24, 33.36], [1.56, 1.3, 32.64], [2.77, 8.07, 31.85], [0.25, 8.17, 30.62]], "relaxed_positions_A": [[1.23, 7.4, 7.29], [1.22, 3.65, 7.92], [3.68, 5.57, 8.53], [1.23, 0.95, 9.11], [3.68, 8.55, 9.68], [3.68, 2.92, 10.64], [1.23, 6.2, 11.01], [1.23, 0.66, 12.09], [3.68, 8.14, 12.73], [1.23, 3.59, 13.0], [3.68, 5.23, 13.69], [3.68, 1.63, 14.71], [1.23, 7.47, 15.05], [1.23, 3.88, 16.07], [3.68, 5.52, 16.76], [1.23, 0.97, 17.03], [3.68, 8.43, 17.72], [3.68, 2.92, 18.74], [1.23, 6.19, 19.09], [1.23, 0.67, 20.11], [3.68, 8.14, 20.79], [1.23, 3.59, 21.07], [3.68, 5.23, 21.76], [3.68, 1.63, 22.77], [1.23, 7.47, 23.12], [1.23, 3.88, 24.14], [3.68, 5.52, 24.83], [1.23, 0.97, 25.1], [3.68, 8.41, 25.75], [3.65, 2.91, 26.77], [1.21, 6.15, 27.22], [1.22, 0.61, 28.18], [3.64, 8.09, 28.74], [1.14, 3.49, 29.12], [3.72, 5.26, 29.82], [3.67, 1.81, 30.48], [0.5, 3.7, 43.19], [1.7, 5.99, 42.49], [2.94, 3.71, 41.93], [4.16, 5.99, 41.41], [0.47, 3.71, 40.43], [1.71, 5.98, 39.74], [2.93, 3.7, 39.17], [4.15, 5.99, 38.41], [0.47, 3.71, 37.64], [1.7, 5.99, 37.0], [2.94, 3.69, 36.16], [4.14, 5.98, 35.56], [0.49, 3.73, 34.86], [1.68, 6.01, 34.1], [3.03, 3.67, 33.06], [4.13, 5.98, 32.83], [0.65, 3.75, 32.11], [1.43, 5.99, 31.35], [2.95, 8.25, 43.19], [4.16, 1.43, 42.49], [0.48, 8.27, 41.93], [1.7, 1.44, 41.41], [2.93, 8.26, 40.43], [4.16, 1.43, 39.74], [0.47, 8.26, 39.17], [1.7, 1.44, 38.41], [2.93, 8.26, 37.64], [4.15, 1.44, 37.0], [0.46, 8.27, 36.25], [1.7, 1.44, 35.41], [2.9, 8.27, 34.83], [4.15, 1.46, 34.12], [0.38, 8.28, 33.4], [1.56, 1.32, 32.63], [2.74, 8.09, 31.87], [0.23, 8.13, 30.66]], "largest_force_eV_per_A": 0.048}, "notes_on_the_results": {"warnings": ["The Fermi level has reached r²SCAN's own conduction band, whose carriers hold it back, so the barriers are less sure. The edges are read just behind the relaxed atoms.", "The joined cell has rearranged, moving an atom of Ge in TiGe₂ by 2.7 Å, and another search could end elsewhere."]}, "run_times": ["structure search with the learned potential PET-MAD and D3 (72 atoms): 119 s on 16 vCPUs (AMD EPYC).", "r²SCAN+rVV10 potentials and edges of a bulk crystal in our DFT code (12 atoms): 6 s on 16 vCPUs (AMD EPYC).", "HSE06 band edges of a bulk crystal in our DFT code (12 atoms): 9 s on 16 vCPUs (AMD EPYC).", "r²SCAN+rVV10 relaxation of a slab in our DFT code, 3 runs (36 to 72 atoms): 53 to 259 s each on 16 vCPUs (Intel Xeon).", "r²SCAN+rVV10 single point of a slab in our DFT code, 3 runs (36 to 72 atoms): 41 to 293 s each on 16 vCPUs (AMD EPYC, Intel Xeon)."]}